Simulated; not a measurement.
{"formula": "Fr2PdTe2", "space_group": "Immm", "property": "electric field gradients and quadrupole couplings", "method": {"name": "r²SCAN+rVV10", "program": "dft", "known_error": "In our tests on 74 crystals, 83 quadrupole couplings of various elements lay typically 10% from the measured ones, and within 25% four times in five, though small ones can be far off."}, "notes": ["The gradients are for atoms at rest. Vzz is the tensor's principal value of largest size.", "Spin–orbit coupling is left out, which can move the gradients at and beside Te. In our tests it moved some heavy elements' by next to nothing, and Bi's in Bi₂Se₃ by over half.", "We haven't compared a gradient at Fr with measurement, so the known error doesn't cover it.", "The remaining notes are on the crystal's structure and ground state.", "Nearly all the compounds of Fr from which the hull is built are copies of like elements' compounds, so a missing competing phase is likelier than usual.", "Without spin–orbit coupling, a narrow gap in r²SCAN+rVV10 of a compound of Sb, Te, Hg or Tl can be too wide as well as too narrow."], "values": {"sites": {"Fr": {"Vzz_1e21_V_per_m2": 18.6, "asymmetry": 0.55, "Vzz_axis": "along a"}, "Pd": {"Vzz_1e21_V_per_m2": null}, "Te": {"Vzz_1e21_V_per_m2": -31.6, "asymmetry": 0.0}}}, "structure": {"cell": {"a": 4.092, "b": 8.4, "c": 11.405}, "sites": [["Fr", "4i", 0, 0, 0.3044], ["Pd", "2b", 0, 0.5, 0.5], ["Te", "4g", 0, 0.2044, 0]], "relaxed_in": "r²SCAN+rVV10", "starting_structure": "a guess, made by putting other elements into another crystal's structure, with its cell estimated from like compounds, by learned potentials and a fit to DFT's volumes"}, "ground_state": {"method": "r²SCAN+rVV10", "program": "dft", "energy_above_hull_meV_per_atom": 0, "magnetic_order": "none"}, "notes_on_the_results": {"notes": ["In 10²¹ V/m², Vzz comes out as −3.03 (asymmetry 0.47) at Pd. That isn't given as a value, since it's what is left of large parts that cancel, on which our codes have disagreed."]}, "run_times": {"this_property": ["r²SCAN+rVV10 single point with electric field gradients (5 atoms, 288 k-points): 56 s on 4 vCPUs (Intel Xeon)."]}}